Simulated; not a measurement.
{"material": "Pm-3m TmMg(100) on Fd-3m MgAl₂O₄(100)", "family": "metals on semiconductors and insulators", "design": {"substrate": "MgAl2O4", "film": "TmMg", "fit": 1}, "method": "One abrupt interface between two stoichiometric slabs in vacuum, at 0 K, with the film strained to the substrate. Indices are on the axes of each space group's standard setting. Each crystal was relaxed beforehand in r²SCAN+rVV10 in VASP. The learned potential PET-MAD ranked its faces and endings, and with D3 chose the arrangement, and but for magnetic metals and some other magnets set the film's thinning and inner displacements and each slab's far face, which DFT holds as they are. r²SCAN+rVV10 in our DFT code (PAW, 480 eV, dipole correction) relaxed up to 6 Å on each side of the interface, and the same atoms of each slab alone, for up to three pairs of endings. The values are those of the pair with the highest work of separation less the cost of its two cuts, which is the potential's less what the bare slabs gain in DFT. That pair's bare substrate is then looked up in a table, made once beforehand, of the slabs that this library's calculations relaxed for the same cut of that face. The lowest in the same cell and on the same k-mesh is taken, unless one on another mesh, or in a smaller cell that tiles this one, is clearly lower. Any with more paired anions is passed over. The table's slab is run as it stands, in this cell and on this k-mesh, and here it's 0.78 J/m² lower than the search's own. So the work of separation, the substrate's bare levels and the dipole are that slab's. The bare film is the search's own, and may not be its lowest. The field that carries the joined cell's band edges to the interface is still fitted with the search's own slab. Band edges are those of the unstrained bulk crystals in HSE06, plus any spin–orbit shift, lined up by the atoms' potentials in each slab's middle, and followed to the interface along any field there.", "check_against_measurements": {"summary": "The barriers were compared with published measurements on 249 pairs, whatever face was measured and with a pair's two barriers related by its measured gap, and were 0.45 eV off for electrons and 0.53 for holes (root mean square), with the largest misses on wide gaps. Their differences between two substrates under one metal beat predicting none, though for electrons only narrowly without the gaps of over 5 eV, but those between two metals on one substrate didn't: they were 0.44 eV off against 0.38, though 70% of those measured at 0.2 eV or more had the right sign. The works were compared with those of 62 pairs, mostly from liquid drops on ceramics or glass and then raised by 28% (the median by which the solid metals' calculated surface energies exceed their liquids' measured surface tensions), and were 0.76 J/m² too high on average, most of all on nitrides, SiC and diamond, and their differences were worse than predicting none (1.04 against 0.54 J/m²). The dipole is unchecked. Where two metals' barriers were calculated to differ by 0.65 eV or more, the measured difference was typically a third of that, so a ranking of metals is the calculation's, and may not hold in real contacts. The 25 electron barriers that were calculated at 0.6 eV or less, with 1.5 eV or more for holes, were 0.5 eV too low on average. About a fifth of the library was added after this comparison: most of its magnets, ordered alloys and semimetals, every crystal of over 24 atoms, and those with Pr, Nd or a noble gas. Eleven electron barriers with those metals, seven of them Cr's, were then 0.77 eV off, or 0.43 without Cr on BN, which was 2.2 eV too low. Three more were stopped unfinished.", "properties": {"electron barrier": {"bar": "missed, with an error in a change of substrate of 0.63 eV, against a bar of 0.40 and 1.31 for predicting no change", "least_change_taken_as_resolved": "0.65 eV"}, "hole barrier": {"bar": "missed, with an error in a change of substrate of 0.80 eV, against a bar of 0.40 and 1.71 for predicting no change", "least_change_taken_as_resolved": "0.8 eV"}}, "failed": {"a barrier's change between two metals on one substrate": "an error of 0.44 eV, against a bar of 0.40 and 0.38 for predicting no change", "work of separation": "an error in a change of 1.04 J/m², against a bar of 0.45 and 0.54 for predicting no change"}}, "known_limit": "Against measurements of liquid metals on crystals with a gap, this method's works of separation did worse than predicting no change. They are those of ideal, clean faces, and can be many times the measured ones, above all on diamond, SiC and nitrides. Where our DFT code holds a lanthanide's 4f shell in the core, it uses pslibrary's PAW files with an added f projector. That projector was set by agreement with VASP, so a repeat in VASP isn't wholly independent. Our DFT code often warns that a k-mesh, which is shifted off Γ, lacks the crystal's symmetry. For 107 bulk crystals with that warning, the HSE06 gaps were within 0.1 eV of VASP's. Its effect on the slabs is untested.", "warnings": ["The 4f electrons of Tm are held in the core, as for a trivalent atom, by pslibrary's PAW files with an added f projector that was set by agreement with VASP.", "Nothing tests how far the two crystals would react in time, or whether this interface could be grown. Other faces, endings or oxygen contents can give very different values."], "caution": "Some of these results are doubtful; see the notes after them.", "substrate": {"formula": "MgAl2O4", "space_group": "Fd-3m", "lattice_lengths_A": [8.062, 8.062, 8.062], "face": "(100)", "cells_in_the_ending": 1, "outer_planes_before_relaxing": "AlO₂, Mg at 1.1 Å, Al₂O₄ at 2.1 Å (the cut goes through a plane of Al₂O₄, and leaves it partly filled, with AlO₂)", "on_the_relaxed_bare_face": "each element's outermost atom lies at a depth of 0.0 Å for O, 1.0 Å for Al and 1.2 Å for Mg", "hse06_gap_eV": 7.27, "r2scan_rvv10_gap_without_spin_orbit_coupling_eV": 6.22, "spin_orbit_coupling_included": false, "bare_ionisation_energy_eV": 8.99, "bare_electron_affinity_eV": 1.72}, "film": {"formula": "TmMg", "space_group": "Pm-3m", "lattice_lengths_A": [3.736, 3.736, 3.736], "face": "(100)", "cells_in_the_ending": 1, "outer_planes_before_relaxing": "Tm, Mg at 1.9 Å", "on_the_relaxed_bare_face": "each element's outermost atom lies at a depth of 0.0 Å for Tm and 1.9 Å for Mg", "note": "The lattice lengths are the unstrained crystal's, and the bare levels the strained film's.", "bare_work_function_eV": 3.13}, "fit": "5 cells of TmMg(100) on 2 of MgAl₂O₄(100), with [02-1] along [001], in 65.0 Å² and 166 atoms; the film is strained by −3.5% and −3.5% in the plane and +5.0% along its normal", "values": {"electron_barrier_eV": 1.99, "hole_barrier_eV": 5.28, "work_of_separation_J_per_m2": 1.97, "shortest_distance_across_A": 2.09, "interface_dipole_eV": -0.58}, "standard_errors": {}, "definitions": {"electron_barrier_eV": "The substrate's conduction edge less the Fermi level.", "hole_barrier_eV": "The Fermi level less the substrate's valence edge.", "work_of_separation_J_per_m2": "The energy to part the interface into two relaxed slabs, with the film still strained.", "shortest_distance_across_A": "The shortest distance between an atom of the substrate and one of the film.", "interface_dipole_eV": "How far joining raises the film's levels against the substrate's, from where a common vacuum level puts them."}, "search": ["the learned potential PET-MAD, with D3's dispersion, relaxed 32 placings of 2 pairs of endings, and has a work of separation of 2.65 J/m² for this one, against its own bare slabs", "MgAl₂O₄ ends, before relaxing and in one cell of its face, in AlO₂, Mg at 1.1 Å, Al₂O₄ at 2.1 Å (the cut goes through a plane of Al₂O₄, and leaves it partly filled, with AlO₂)", "TmMg ends, before relaxing and in one cell of its face, in Tm, Mg at 1.9 Å", "the potential has no spin, and was given Y in place of Tm"], "other_endings": ["with TmMg ending in Mg, Tm at 1.9 Å, the search's own cells rank 1.06 J/m² behind in the same DFT, and that pair was taken no further"], "bonding": "shortest distance across 2.09 Å (Tm–O, the film's atom first); contacts within 1.17 times their covalent radii and 0.7 Å of both atoms' shortest: Tm–O 10.8 per nm² at 2.09–2.29 Å, Tm–Al 1.5 per nm² at 2.85 Å", "structure": {"cell_A": [[5.7, 5.7, 0.0], [-5.7, 5.7, 0.0], [0.0, 0.0, 48.0]], "symbols": "O Al O Mg O O Al Al O O Mg O O Al Al O O Mg O O Al Al O O Mg O O Al Al O O Mg O O Al Al O O Mg O O Al Al O O Mg O O Al Al O O Mg O O Al Al O O Mg O Al O O Al O Mg O O Al Al O O Mg O O Al Al O O Mg O O Al Al O O Mg O O Al Al O O Mg O O Al Al O O Mg O O Al Al O O Mg O O Al Al O O Mg O O Al Al O O Mg O Al O Mg Tm Mg Tm Mg Tm Mg Tm Mg Tm Mg Tm Mg Tm Mg Tm Mg Tm Mg Tm Mg Tm Mg Tm Mg Tm Mg Tm Mg Tm Mg Tm Mg Tm Mg Tm Mg Tm Mg Tm", "substrate_atoms": 126, "positions_from_the_learned_potential_A": [[1.28, 3.2, 6.67], [-0.04, 3.94, 7.31], [4.09, 4.57, 7.22], [2.75, 3.1, 7.84], [-0.09, 1.12, 8.92], [0.09, 4.37, 9.05], [-1.52, 5.61, 8.96], [-4.35, 5.75, 9.28], [2.71, 4.44, 9.29], [-2.92, 6.97, 9.02], [0.01, 2.7, 10.09], [-4.14, 5.78, 11.08], [-1.61, 5.71, 10.97], [-2.83, 7.15, 11.11], [2.83, 4.28, 11.13], [-1.58, 8.55, 11.21], [1.57, 2.84, 11.23], [-0.06, 5.7, 12.13], [2.85, 4.12, 13.02], [-2.85, 7.28, 13.02], [1.43, 2.85, 13.13], [-1.43, 8.55, 13.13], [0.0, 1.58, 13.24], [-0.0, 9.82, 13.24], [-2.85, 5.7, 14.14], [-1.27, 8.55, 15.04], [1.27, 2.85, 15.04], [-0.0, 4.28, 15.15], [0.0, 1.43, 15.15], [-4.43, 5.7, 15.26], [-1.27, 5.7, 15.26], [-2.85, 8.55, 16.15], [-0.0, 6.97, 17.05], [-0.0, 10.13, 17.05], [-1.43, 5.7, 17.16], [-4.28, 5.7, 17.16], [2.85, 4.43, 17.27], [-2.85, 6.97, 17.27], [-0.0, 8.55, 18.17], [-4.12, 5.7, 19.07], [-1.58, 5.7, 19.07], [-2.85, 7.13, 19.18], [2.85, 4.28, 19.18], [-1.58, 8.55, 19.29], [1.58, 2.85, 19.29], [0.0, 11.32, 20.15], [2.86, 4.1, 21.09], [-2.85, 7.26, 21.09], [1.43, 2.85, 21.17], [-1.45, 8.52, 21.2], [-0.01, 1.55, 21.2], [0.06, 4.11, 21.32], [-2.76, 5.72, 22.28], [-1.33, 8.42, 23.21], [1.29, 2.74, 23.07], [0.06, 4.2, 23.42], [-0.02, 1.35, 22.98], [-4.53, 5.66, 23.3], [-1.09, 5.65, 23.34], [2.65, 2.75, 24.5], [0.15, 3.79, 25.25], [-4.09, 5.21, 25.1], [-4.0, 6.95, 25.59], [1.28, 8.9, 6.67], [-0.04, 9.64, 7.31], [-1.61, 4.57, 7.22], [-2.95, 3.1, 7.84], [-0.09, 6.82, 8.92], [0.09, 10.07, 9.05], [4.18, 5.61, 8.96], [1.35, 5.75, 9.28], [-2.99, 4.44, 9.29], [2.79, 6.97, 9.02], [0.01, 8.4, 10.09], [1.56, 5.78, 11.08], [4.09, 5.71, 10.97], [2.87, 7.15, 11.11], [-2.87, 4.28, 11.13], [-1.58, 2.85, 11.21], [1.57, 8.54, 11.23], [5.64, 5.7, 12.13], [-2.85, 4.12, 13.02], [2.85, 7.28, 13.02], [1.43, 8.55, 13.13], [-1.43, 2.85, 13.13], [0.0, 7.28, 13.24], [-0.0, 4.12, 13.24], [2.85, 5.7, 14.14], [-1.27, 2.85, 15.04], [1.27, 8.55, 15.04], [-0.0, 9.98, 15.15], [-0.0, 7.13, 15.15], [1.27, 5.7, 15.26], [4.43, 5.7, 15.26], [2.85, 8.55, 16.15], [-0.0, 1.27, 17.05], [-0.0, 4.43, 17.05], [4.28, 5.7, 17.16], [1.43, 5.7, 17.16], [-2.85, 4.43, 17.27], [2.85, 6.97, 17.27], [-0.0, 2.85, 18.17], [1.58, 5.7, 19.07], [4.12, 5.7, 19.07], [2.85, 7.13, 19.18], [-2.85, 4.28, 19.18], [-1.58, 2.85, 19.29], [1.58, 8.55, 19.29], [-0.01, 5.66, 20.16], [-2.85, 4.14, 21.12], [2.85, 7.31, 21.08], [1.42, 8.57, 21.2], [-1.4, 2.89, 21.16], [0.02, 7.26, 21.28], [-0.07, 9.79, 21.37], [2.81, 5.71, 22.08], [-1.21, 2.79, 23.06], [1.23, 8.5, 23.14], [-0.14, 9.88, 23.31], [0.04, 7.04, 23.11], [1.46, 5.8, 23.54], [4.33, 5.75, 23.37], [-2.77, 3.08, 24.11], [0.03, 10.02, 25.19], [3.05, 5.78, 24.81], [3.36, 7.47, 25.48], [-0.14, 7.47, 41.33], [-1.29, 9.75, 39.24], [-0.14, 7.47, 37.18], [-1.29, 9.75, 35.13], [-0.15, 7.47, 33.17], [-1.3, 9.7, 31.1], [-0.06, 7.4, 29.02], [-1.19, 9.74, 26.99], [3.28, 6.33, 41.33], [2.14, 8.61, 39.24], [3.28, 6.33, 37.18], [2.13, 8.61, 35.13], [3.27, 6.33, 33.17], [2.13, 8.65, 31.1], [3.33, 6.32, 29.09], [2.17, 8.6, 27.09], [-1.28, 4.05, 41.33], [-2.43, 6.33, 39.24], [-1.28, 4.05, 37.18], [-2.43, 6.33, 35.13], [-1.29, 4.05, 33.17], [-2.42, 6.33, 31.1], [-1.18, 3.97, 29.04], [-2.5, 6.43, 27.22], [2.14, 2.91, 41.33], [1.0, 5.19, 39.24], [2.14, 2.91, 37.18], [0.99, 5.19, 35.13], [2.13, 2.91, 33.17], [1.01, 5.21, 31.17], [1.98, 2.95, 29.07], [0.98, 5.02, 26.84], [-4.7, 5.19, 41.33], [-0.14, 1.77, 39.24], [-4.7, 5.19, 37.18], [-0.15, 1.77, 35.13], [-4.71, 5.19, 33.17], [-0.16, 1.77, 31.2], [-4.81, 5.32, 29.07], [-0.23, 1.98, 26.48]], "relaxed_positions_A": [[1.28, 3.2, 6.67], [-0.04, 3.94, 7.31], [4.09, 4.57, 7.22], [2.75, 3.1, 7.84], [-0.09, 1.12, 8.92], [0.09, 4.37, 9.05], [-1.52, 5.61, 8.96], [-4.35, 5.75, 9.28], [2.71, 4.44, 9.29], [-2.92, 6.97, 9.02], [0.01, 2.7, 10.09], [-4.14, 5.78, 11.08], [-1.61, 5.71, 10.97], [-2.83, 7.15, 11.11], [2.83, 4.28, 11.13], [-1.58, 8.55, 11.21], [1.57, 2.84, 11.23], [-0.06, 5.7, 12.13], [2.85, 4.12, 13.02], [-2.85, 7.28, 13.02], [1.43, 2.85, 13.13], [-1.43, 8.55, 13.13], [0.0, 1.58, 13.24], [0.0, 9.82, 13.24], [-2.85, 5.7, 14.14], [-1.27, 8.55, 15.04], [1.27, 2.85, 15.04], [0.0, 4.28, 15.15], [0.0, 1.43, 15.15], [-4.43, 5.7, 15.26], [-1.27, 5.7, 15.26], [-2.85, 8.55, 16.15], [0.0, 6.97, 17.05], [0.0, 10.13, 17.05], [-1.43, 5.7, 17.16], [-4.28, 5.7, 17.16], [2.85, 4.43, 17.27], [-2.85, 6.97, 17.27], [0.0, 8.55, 18.17], [-4.12, 5.7, 19.07], [-1.58, 5.7, 19.07], [-2.85, 7.13, 19.18], [2.85, 4.28, 19.18], [-1.58, 8.55, 19.29], [1.58, 2.85, 19.29], [0.0, 11.33, 20.17], [2.86, 4.1, 21.08], [-2.85, 7.24, 21.08], [1.44, 2.84, 21.19], [-1.45, 8.5, 21.23], [-0.01, 1.55, 21.21], [0.07, 4.11, 21.32], [-2.79, 5.74, 22.34], [-1.34, 8.43, 23.15], [1.3, 2.73, 23.07], [0.08, 4.2, 23.42], [-0.03, 1.36, 23.01], [-4.57, 5.64, 23.33], [-1.08, 5.63, 23.34], [2.48, 2.82, 24.67], [0.27, 3.74, 25.23], [-4.29, 5.18, 25.2], [-4.12, 6.91, 25.62], [1.28, 8.9, 6.67], [-0.04, 9.64, 7.31], [-1.61, 4.57, 7.22], [-2.95, 3.1, 7.84], [-0.09, 6.82, 8.92], [0.09, 10.07, 9.05], [4.18, 5.61, 8.96], [1.35, 5.75, 9.28], [-2.99, 4.44, 9.29], [2.79, 6.97, 9.02], [0.01, 8.4, 10.09], [1.56, 5.78, 11.08], [4.09, 5.71, 10.97], [2.87, 7.15, 11.11], [-2.87, 4.28, 11.13], [-1.58, 2.85, 11.21], [1.57, 8.54, 11.23], [5.64, 5.7, 12.13], [-2.85, 4.12, 13.02], [2.85, 7.28, 13.02], [1.43, 8.55, 13.13], [-1.43, 2.85, 13.13], [0.0, 7.28, 13.24], [0.0, 4.12, 13.24], [2.85, 5.7, 14.14], [-1.27, 2.85, 15.04], [1.27, 8.55, 15.04], [0.0, 9.98, 15.15], [0.0, 7.13, 15.15], [1.27, 5.7, 15.26], [4.43, 5.7, 15.26], [2.85, 8.55, 16.15], [0.0, 1.27, 17.05], [0.0, 4.43, 17.05], [4.28, 5.7, 17.16], [1.43, 5.7, 17.16], [-2.85, 4.43, 17.27], [2.85, 6.97, 17.27], [0.0, 2.85, 18.17], [1.58, 5.7, 19.07], [4.12, 5.7, 19.07], [2.85, 7.13, 19.18], [-2.85, 4.28, 19.18], [-1.58, 2.85, 19.29], [1.58, 8.55, 19.29], [-0.01, 5.67, 20.19], [-2.85, 4.15, 21.13], [2.85, 7.31, 21.07], [1.43, 8.57, 21.23], [-1.4, 2.9, 21.18], [0.04, 7.26, 21.3], [-0.06, 9.79, 21.36], [2.79, 5.71, 22.11], [-1.22, 2.81, 23.06], [1.26, 8.51, 23.15], [-0.17, 9.88, 23.29], [0.03, 7.05, 23.17], [1.46, 5.78, 23.57], [4.3, 5.78, 23.38], [-2.75, 3.17, 24.17], [-0.12, 9.96, 25.12], [3.06, 5.86, 24.86], [3.47, 7.53, 25.5], [-0.14, 7.44, 41.16], [-1.28, 9.72, 39.07], [-0.14, 7.44, 37.01], [-1.28, 9.72, 34.97], [-0.14, 7.44, 33.0], [-1.28, 9.66, 31.1], [-0.1, 7.36, 29.05], [-1.14, 9.63, 26.91], [3.28, 6.3, 41.16], [2.14, 8.58, 39.07], [3.28, 6.3, 37.01], [2.14, 8.58, 34.97], [3.28, 6.3, 33.0], [2.12, 8.6, 31.04], [3.31, 6.24, 29.06], [2.23, 8.57, 27.12], [-1.28, 4.02, 41.16], [-2.42, 6.3, 39.07], [-1.28, 4.02, 37.01], [-2.42, 6.3, 34.97], [-1.28, 4.02, 33.0], [-2.44, 6.32, 31.04], [-1.19, 4.03, 29.02], [-2.57, 6.38, 27.12], [2.14, 2.88, 41.16], [1.0, 5.16, 39.07], [2.14, 2.88, 37.01], [1.0, 5.16, 34.97], [2.14, 2.88, 33.0], [1.0, 5.19, 31.16], [2.05, 2.96, 29.02], [0.87, 5.06, 26.76], [-4.7, 5.16, 41.16], [-0.14, 1.74, 39.07], [-4.7, 5.16, 37.01], [-0.14, 1.74, 34.97], [-4.71, 5.16, 33.0], [-0.14, 1.73, 31.11], [-4.81, 5.22, 28.98], [-0.23, 2.03, 26.56]], "largest_force_eV_per_A": 0.064}, "notes_on_the_results": {"warnings": ["MgAl₂O₄'s bare levels, and so the dipole, are those of its partly filled plane, and may be far from a real surface's. So may the line-up, where the crystals hardly bond.", "The joined cell has rearranged, moving an atom of Al in MgAl₂O₄ by 1.7 Å, and another search could end elsewhere.", "Alone, the slab of MgAl₂O₄ has rearranged, moving an atom of O by 2.8 Å. Its bare levels are that slab's, and the work is measured against it.", "The method joins the film to the table's slab again only where under 0.5 J/m² of work is left, so this joined cell is the search's own, and may not be the lowest. A lower one would have a higher work, and could have another line-up and dipole.", "The comparison with measurements had each search's own bare slabs and joined cell, so it doesn't test a work that is found this way."]}, "run_times": ["structure search with the learned potential PET-MAD and D3 (166 atoms): 656 s on 16 vCPUs (AMD EPYC).", "r²SCAN+rVV10 potentials and edges of a bulk crystal in our DFT code (14 atoms): 4 s on 16 vCPUs (AMD EPYC).", "HSE06 band edges of a bulk crystal in our DFT code (14 atoms): 11 s on 16 vCPUs (Intel Xeon).", "r²SCAN+rVV10 relaxation of a slab in our DFT code, 5 runs (40 to 166 atoms): 23 to 646 s each on 16 vCPUs (Intel Xeon).", "r²SCAN+rVV10 single point of a slab in our DFT code, 5 runs (40 to 166 atoms): 19 to 271 s each on 16 vCPUs (Intel Xeon).", "r²SCAN+rVV10 single point of the table's slab in our DFT code (126 atoms): 104 s on 16 vCPUs (Intel Xeon).", "HSE06 band edges of MgAl₂O₄, at listed points and over the zone, in our DFT code (14 atoms): 17 s on 16 vCPUs (AMD EPYC)."]}